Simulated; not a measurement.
{"formula": "Ru3RhAl4", "space_group": "I4/mmm", "property": "orbital make-up of the electronic states", "method": {"name": "r²SCAN, with Löwdin's projections of the states", "program": "our DFT code", "known_error": "In our tests on 61 crystals, our DFT code and VASP agreed within 0.05 eV on a centre and 1 point on a share nine times in ten, but another choice of orbitals often changes a share by 10 to 60% of itself, and typically moves a centre by 0.1 eV, or by 0.3 for an early metal's d and 0.7 for a metal's p."}, "notes": ["Our DFT code projects the states on free atoms' orbitals, made orthogonal by Löwdin's method, and our own script averages over energy, so counts and shares are approximate.", "A shell's centre is the mean energy of the middle 80% of its filled states, over all its element's atoms, and its marks are the means around their 10% and 90% points. Its count includes its share of the bonds, so a formally empty shell has one too.", "Energies are from the Fermi level, and states are counted down to −12 eV, or −17 for Al 3p. A shell may have gaps between its marks, so its centre is a mean and needn't be a level. Weight in a distant band can pull a mark far out, and the centre too.", "Densities of states are of both spins, and are converged to about 5%, except beside narrow peaks and in dips. Those at the Fermi level are averaged over about 0.1 eV, so beside a steep edge they take in its tail.", "The rest of the states lies in shells that aren't named, such as most elements' outer s, or in no orbital, as between the atoms. Most metals' empty p shells aren't projected on, so their neighbours' counts and shares take in part of that weight."], "values": {"filled_shells": {"Ru 4d": {"electrons_per_atom": 7.6, "centre_eV": -2.1, "lower_mark_eV": -4.9, "upper_mark_eV": -0.5}, "Rh 4d": {"electrons_per_atom": 8.5, "centre_eV": -2.74, "lower_mark_eV": -5.1, "upper_mark_eV": -0.9}, "Al 3p": {"electrons_per_atom": 2.0, "centre_eV": -3.77, "lower_mark_eV": -7.1, "upper_mark_eV": -1.0}}, "states_at_the_fermi_level_per_eV_per_atom": 0.54, "mean_states_per_eV_per_atom_in_ranges_from_the_fermi_level": {"−1.5 to 0 eV": 1.08, "−0.3 to 0 eV": 0.67, "0 to 0.3 eV": 0.44, "0 to 1.5 eV": 0.22}, "shares_at_the_fermi_level_percent": {"Ru 4d": 74, "Al 3p": 13, "Rh 4d": 8, "the rest": 5}, "states_at_the_fermi_level_per_eV_per_atom_of_its_element": {"Ru 4d": 1.06, "Rh 4d": 0.35, "Al 3p": 0.14}}, "structure": {"cell": {"a": 4.21, "c": 11.943}, "sites": [["Ru", "2a", 0, 0, 0], ["Ru", "4e", 0, 0, 0.2493], ["Rh", "2b", 0, 0, 0.5], ["Al", "8g", 0, 0.5, 0.1254]], "relaxed_in": "r²SCAN", "starting_structure": "a guess, made by putting other elements into another crystal's structure, and relaxing or resizing it with learned potentials"}, "ground_state": {"method": "r²SCAN", "program": "our DFT code", "energy_above_hull_meV_per_atom": 3, "magnetic_order": "none"}, "notes_on_the_results": {"notes": ["Within 1.5 eV of the Fermi level the density of states, per eV and atom and averaged over about 0.1 eV, is highest (1.62) at −1.00 eV. It stays above half of that from −2.33 to −0.28 eV, which reaches beyond those 1.5 eV. Within 1.5 eV of the Fermi level it is lowest (0.10) at +1.30 eV."]}, "run_times": {"this_property": ["Our DFT code, r²SCAN single point with density of states (8 atoms, 9×9×9 k-mesh, 17×17×17 k-mesh for the density of states): 14 s on 16 vCPUs (AMD EPYC)."]}}